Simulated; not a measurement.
{"material": "amorphous Si₅₂Al₄₈ oxynitride with 15% N", "family": "silicate, aluminate and oxynitride glasses", "design": {"Al": 48, "Mg": 0, "Sr": 0, "La": 0, "Y": 0, "Sc": 0, "Ta": 0, "Ti": 0, "nitrogen": 15}, "nominal_atomic_percent": {"Si": 19.72, "Al": 18.2, "O": 52.77, "N": 9.31}, "method": "One small cell of this glass, which a learned potential quenched from the melt. r²SCAN in the DFT code relaxed the atoms without spin, in a cell whose volume the potential had set, and HSE06 was run on the result. A gap lies between a cell's highest filled and lowest empty levels at Γ, so tail and defect states count. The formation energy is from the elements' crystals and O₂ and N₂ molecules, with no correction. The quench is many orders of magnitude faster than any real melt's, and the glass has no hydrogen or pores, so a deposited film may be denser or lighter. This composition may crystallise, unmix or lose nitrogen when it is really melted.", "check_against_measurements": "None of these values has been checked against measurements.", "atoms_in_the_cell": {"Al": 15, "N": 7, "O": 42, "Si": 15}, "shows_crystalline_order": false, "formation_energy_ev_per_atom": -2.696, "r2scan_gap_ev": 4.143, "hse06_gap_ev": 5.108, "relaxation": {"converged": true, "steps": 9, "energy_change_ev": -0.089, "largest_force_left_ev_per_angstrom": 0.02}, "structure_from_the_learned_potential": {"cubic_cell_side_angstrom": 9.981, "positions_angstrom": {"Al": [[4.125, 5.064, 0.243], [2.164, 5.173, 5.827], [6.75, 0.386, 0.497], [4.097, 2.012, 9.636], [4.558, 9.833, 8.2], [2.877, 7.149, 8.438], [1.409, 7.694, 4.311], [4.689, 1.52, 2.985], [5.153, 5.993, 5.295], [6.905, 4.077, 3.493], [1.901, 0.473, 7.404], [3.863, 4.084, 3.371], [1.942, 1.344, 1.774], [3.239, 8.665, 2.442], [7.463, 7.046, 3.593]], "N": [[9.706, 8.608, 9.796], [2.312, 7.118, 2.837], [8.958, 9.791, 1.806], [4.442, 3.709, 9.102], [6.938, 8.552, 0.269], [0.118, 0.401, 7.875], [8.461, 6.864, 1.991]], "O": [[6.04, 1.125, 4.67], [1.978, 1.156, 5.84], [6.998, 8.713, 3.598], [8.251, 6.638, 5.063], [5.068, 7.692, 5.18], [9.372, 2.973, 8.221], [0.156, 8.87, 4.152], [4.518, 8.475, 1.335], [3.648, 5.129, 4.76], [3.188, 2.452, 3.786], [3.266, 4.75, 1.844], [2.652, 6.28, 0.082], [7.678, 1.355, 6.853], [5.443, 6.17, 0.331], [3.139, 0.94, 8.556], [7.325, 3.359, 5.025], [6.287, 0.883, 2.19], [9.145, 5.279, 7.2], [0.668, 5.209, 1.703], [6.222, 5.708, 3.839], [5.429, 2.67, 6.781], [8.25, 1.037, 9.561], [0.82, 6.323, 5.357], [1.838, 8.57, 8.039], [5.376, 3.272, 3.007], [4.47, 9.843, 6.498], [4.102, 9.773, 3.695], [8.903, 5.104, 9.84], [9.406, 7.807, 7.101], [4.471, 8.118, 8.786], [8.19, 4.225, 2.334], [7.038, 4.025, 8.39], [1.439, 3.671, 5.244], [2.638, 5.874, 7.326], [8.468, 0.924, 4.038], [0.897, 1.533, 3.399], [5.408, 5.318, 6.868], [5.468, 0.849, 9.372], [2.593, 8.449, 5.316], [3.638, 1.769, 1.384], [1.918, 9.644, 1.971], [0.761, 1.52, 0.509]], "Si": [[0.169, 8.701, 8.188], [2.079, 5.981, 1.673], [8.468, 8.218, 0.991], [9.74, 0.179, 3.317], [6.658, 2.161, 5.84], [1.807, 2.224, 4.7], [7.036, 0.305, 3.596], [5.43, 7.764, 0.239], [8.816, 1.486, 7.992], [4.101, 8.961, 5.202], [9.342, 6.484, 6.169], [5.513, 4.0, 7.787], [9.682, 0.334, 0.331], [8.595, 4.39, 8.433], [9.013, 5.326, 1.483]]}}, "structure_relaxed_by_dft": {"cubic_cell_side_angstrom": 9.981, "positions_angstrom": {"Al": [[4.145, 5.064, 0.243], [2.149, 5.186, 5.821], [6.798, 0.377, 0.511], [4.113, 2.014, 9.649], [4.548, 9.821, 8.234], [2.886, 7.146, 8.436], [1.362, 7.689, 4.275], [4.68, 1.52, 3.017], [5.165, 6.003, 5.316], [6.925, 4.085, 3.507], [1.953, 0.452, 7.377], [3.877, 4.103, 3.389], [1.948, 1.316, 1.752], [3.233, 8.654, 2.412], [7.464, 7.044, 3.589]], "N": [[9.727, 8.62, 9.806], [2.301, 7.117, 2.82], [8.932, 9.825, 1.79], [4.446, 3.704, 9.098], [6.956, 8.545, 0.279], [0.155, 0.415, 7.873], [8.484, 6.856, 1.999]], "O": [[6.038, 1.109, 4.686], [1.944, 1.176, 5.826], [6.963, 8.702, 3.572], [8.222, 6.668, 5.087], [5.04, 7.704, 5.233], [9.408, 2.985, 8.206], [0.13, 8.883, 4.111], [4.538, 8.454, 1.349], [3.647, 5.148, 4.772], [3.182, 2.468, 3.795], [3.286, 4.751, 1.842], [2.688, 6.282, 0.078], [7.688, 1.372, 6.863], [5.474, 6.153, 0.328], [3.14, 0.931, 8.599], [7.336, 3.367, 5.038], [6.28, 0.883, 2.203], [9.129, 5.277, 7.189], [0.681, 5.183, 1.668], [6.215, 5.71, 3.836], [5.426, 2.669, 6.765], [8.275, 1.036, 9.542], [0.793, 6.324, 5.334], [1.855, 8.571, 8.036], [5.385, 3.27, 3.038], [4.323, 9.84, 6.537], [4.074, 9.768, 3.705], [8.881, 5.106, 9.836], [9.43, 7.807, 7.117], [4.492, 8.103, 8.792], [8.207, 4.222, 2.343], [7.052, 3.97, 8.366], [1.414, 3.688, 5.226], [2.625, 5.887, 7.318], [8.442, 0.922, 4.052], [0.887, 1.528, 3.376], [5.423, 5.312, 6.881], [5.492, 0.845, 9.386], [2.534, 8.43, 5.306], [3.643, 1.775, 1.396], [1.925, 9.628, 1.925], [0.757, 1.55, 0.515]], "Si": [[0.187, 8.715, 8.19], [2.086, 5.978, 1.657], [8.488, 8.225, 1.008], [9.707, 0.199, 3.31], [6.67, 2.166, 5.844], [1.788, 2.237, 4.681], [7.02, 0.288, 3.601], [5.453, 7.753, 0.252], [8.849, 1.496, 7.981], [4.043, 8.951, 5.21], [9.335, 6.497, 6.171], [5.524, 3.985, 7.783], [9.702, 0.339, 0.319], [8.6, 4.384, 8.422], [9.019, 5.315, 1.477]]}}, "run_times": ["a learned potential's quench at 7 K/ps in LAMMPS, 4 melts to a run, 4 runs (398 to 401 atoms): 3,436 to 3,701 s each on 4 vCPUs (AMD EPYC).", "a learned potential's quench of 6 small cells in LAMMPS (79 atoms): 230 s on 4 vCPUs (AMD EPYC).", "r²SCAN relaxation, 6 runs (79 to 82 atoms): 16 to 38 s each on 16 vCPUs (AMD EPYC, Intel Xeon).", "r²SCAN single point, 6 runs (79 to 82 atoms): 6 to 19 s each on 16 vCPUs (AMD EPYC, Intel Xeon).", "HSE06 single point, 6 runs (79 to 82 atoms): 13 to 27 s each on 16 vCPUs (AMD EPYC, Intel Xeon)."]}